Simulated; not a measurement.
{"formula": "RaSr2Po3", "space_group": "P-3m1", "property": "band gap", "method": {"name": "HSE06, without phonons or spin–orbit coupling, but for the values that name the coupling", "program": "dft", "known_error": "We have no test against measurement on compounds of Po or At, and in our tests on 56 of Tl, Pb or Bi, HSE06 without spin–orbit coupling missed the measured gap by 0.5 eV on average, and was usually too wide."}, "notes": ["The change that spin–orbit coupling makes to the gap is from HSE06 made self-consistent with it.", "In our tests on 16 gaps under 4 eV, HSE06 with the coupling was 0.2 eV narrower than measured on average, and it can be 1 eV narrower in an ionic crystal.", "The remaining notes are on the crystal's structure and ground state.", "Nearly all the compounds of Po and Ra from which the hull is built are copies of like elements' compounds, so a missing competing phase is likelier than usual."], "structure": {"cell": {"a": 4.938, "c": 12.134}, "sites": [["Ra", "1a", 0, 0, 0], ["Sr", "2d", "1/3", "2/3", 0.3418], ["Po", "1b", 0, 0, 0.5], ["Po", "2d", "1/3", "2/3", 0.8156]], "relaxed_in": "r²SCAN+rVV10", "starting_structure": "a guess, made by putting other elements into another crystal's structure, with its cell estimated from like compounds, by learned potentials and a fit to DFT's volumes"}, "values": {"band_gap_eV": 2.17, "gap_type": "indirect", "valence_top_at": "Γ", "conduction_bottom_at": "M", "least_direct_gap_eV": 2.24, "least_direct_gap_at": "Γ", "band_gap_with_spin_orbit_eV": 1.36, "least_direct_gap_with_spin_orbit_eV": 1.43}, "ground_state": {"method": "r²SCAN+rVV10", "program": "dft", "energy_above_hull_meV_per_atom": 13, "band_gap_eV": 1.86, "band_gap_with_spin_orbit_eV": 1.13, "magnetic_order": "none"}, "run_times": {"this_property": ["HSE06 single point with band energies (6 atoms, 50 k-points, bands at 3 k-points): 36 s on 16 vCPUs (Intel Xeon).", "HSE06 single point (6 atoms, 36 k-points): 10 s on 16 vCPUs (Intel Xeon).", "HSE06+SOC single point (6 atoms, 36 k-points): 2.4 min on 32 vCPUs (Intel Xeon).", "Together these used 90 vCPU-minutes."]}}